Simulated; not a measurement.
{"formula": "Cm(OH)2F", "space_group": "P2_1/m", "property": "magnetic ground state among collinear orders", "method": {"name": "r²SCAN", "program": "dft", "known_error": "On compounds of Ce, Yb and the actinides in our tests, it told rightly whether a magnet has a net moment or is an antiferromagnet in 29 of 41, and gave moments to 30 of 43 that have no magnetic order."}, "notes": ["The moments are spins alone, and a site's is that within a sphere whose radius is about 0.4 of its atom's shortest bond.", "The values with spin–orbit coupling rest on a further run, with no atom moved and the spins started along c. All the others leave it out.", "Nearly all the compounds of Cm from which the hull is built are copies of like elements' compounds, so a missing competing phase is likelier than usual.", "The gap in r²SCAN is typically 20 to 30% too narrow, by our tests.", "With spin–orbit coupling a gap in r²SCAN is usually too narrow, so it needn't be nearer the real one than the gap without."], "caution": "Some of these results are doubtful; see the notes after them.", "values": {"magnetic_order": "antiferromagnetic", "kind_of_order_is_decided_in_this_method": true, "net_moment_μB_per_formula_unit": 0.0, "site_moments_μB": {"Cm": [6.53, -6.53]}, "with_spin_orbit": {"sizes_of_spin_moments_μB": {"Cm": 6.35}}, "without_it_on_the_same_k_points": {"sizes_of_spin_moments_μB": {"Cm": 6.53}}, "list_of_orders": [{"order": "the ground state's order (spins opposed in all of the Cm–Cm pairs at 3.72 Å, half at 4.04 Å, none at 6.23 Å and all at 6.27 Å)", "energy_meV_per_magnetic_atom": -4.8}, {"order": "spins opposed in all of the Cm–Cm pairs at 3.72 Å, half at 4.04 Å, all at 6.23 Å and all at 6.27 Å", "energy_meV_per_magnetic_atom": -4.8}, {"order": "spins opposed in all of the Cm–Cm pairs at 3.72 Å, half at 4.04 Å, none at 6.23 Å and none at 6.27 Å", "energy_meV_per_magnetic_atom": -4.8}, {"order": "spins opposed in all of the Cm–Cm pairs at 3.72 Å, half at 4.04 Å, all at 6.23 Å and none at 6.27 Å", "energy_meV_per_magnetic_atom": -4.7}, {"order": "parallel spins", "energy_meV_per_magnetic_atom": 0}]}, "structure": {"cell": {"a": 6.23, "b": 3.723, "c": 6.342, "beta": 120.19}, "sites": [["Cm", "2e", 0.1597, 0.25, 0.3267], ["O", "2e", 0.109, 0.25, 0.9187], ["O", "2e", 0.8062, 0.25, 0.3937], ["H", "2e", 0.2487, 0.25, 0.8933], ["H", "2e", 0.6386, 0.25, 0.2585], ["F", "2e", 0.5776, 0.25, 0.6812]], "relaxed_in": "r²SCAN", "starting_structure": "a guess, made by putting other elements into another crystal's structure, with its cell estimated from like compounds, by learned potentials and a fit to DFT's volumes"}, "ground_state": {"method": "r²SCAN", "program": "dft", "energy_above_hull_meV_per_atom": 0}, "notes_on_the_results": {"notes": ["By their coarse meshes of k-points, the list's energies can be several meV off.", "Spins are opposed in all of the Cm–Cm pairs at 3.72 Å and in half at 4.04 Å. The spins form alternating (011) layers, 3.1 Å apart.", "This is the lowest state found from 12 collinear starts. The list's distances and energies, per Cm, are from rougher runs with fewer k-points, on the structure relaxed from parallel spins. With the full k-points, and relaxed only where that promised a gain, this state lies 4.7 meV per Cm below parallel spins. Relaxing this order promised next to no gain, so its structure is the one to which the parallel start relaxed. The list leaves out further states, from −2.1 up."]}}